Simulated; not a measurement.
{"formula": "K6Be8O11", "space_group": "P-1", "property": "orbital make-up of the electronic states", "method": {"name": "r²SCAN, with Löwdin's projections of the states", "program": "our DFT code", "known_error": "In our tests on 61 crystals, our DFT code and VASP agreed within 0.05 eV on a centre and 1 point on a share nine times in ten, but another choice of orbitals often changes a share by 10 to 60% of itself, and typically moves a centre by 0.1 eV, or by 0.3 for an early metal's d and 0.7 for a metal's p."}, "notes": ["Our DFT code projects the states on free atoms' orbitals, made orthogonal by Löwdin's method, and our own script averages over energy, so counts and shares are approximate.", "A shell's centre is the mean energy of the middle 80% of its filled states, over all its element's atoms, and its marks are the means around their 10% and 90% points. Its count includes its share of the bonds, so a formally empty shell has one too.", "What a shell has below the lowest energy that is counted, as in the 2s bands of N, O and F, is left out, so its count can be short.", "Energies are from the valence-band top, and states are counted down to −12 eV, or −17 for K 3p. A shell may have gaps between its marks, so its centre is a mean and needn't be a level. Weight in a distant band can pull a mark far out, and the centre too.", "The shares of the highest filled and the lowest empty state are means over any states that are degenerate with them. Those within 0.3 eV can differ, since a flatter band nearby can outweigh that state.", "The remaining notes are on the crystal's structure and ground state.", "The gap in r²SCAN is typically 20 to 30% too narrow, by our tests."], "caution": "Some of these results are doubtful; see the notes after them.", "structure": {"cell": {"a": 5.843, "b": 6.589, "c": 8.762, "alpha": 101.15, "beta": 99.28, "gamma": 103.47}, "sites": [["K", "2i", 0.0373, 0.2564, 0.559], ["K", "2i", 0.2172, 0.386, 0.9878], ["K", "2i", 0.2496, 0.7979, 0.8076], ["Be", "2i", 0.1882, 0.9959, 0.1456], ["Be", "2i", 0.4464, 0.4389, 0.3688], ["Be", "2i", 0.4722, 0.7578, 0.2577], ["Be", "2i", 0.4787, 0.1409, 0.4494], ["O", "1a", 0, 0, 0], ["O", "2i", 0.2786, 0.1768, 0.3038], ["O", "2i", 0.2844, 0.7952, 0.1281], ["O", "2i", 0.3505, 0.6097, 0.4915], ["O", "2i", 0.3848, 0.0467, 0.5995], ["O", "2i", 0.4511, 0.4541, 0.7631]], "relaxed_in": "r²SCAN", "starting_structure": "a guess, made by putting other elements into another crystal's structure, and relaxing or resizing it with learned potentials"}, "values": {"filled_shells": {"K 3p": {"electrons_per_atom": 5.9, "centre_eV": -12.2, "lower_mark_eV": -12.7, "upper_mark_eV": -11.8}, "O 2p": {"electrons_per_atom": 5.1, "centre_eV": -1.89, "lower_mark_eV": -4.1, "upper_mark_eV": -0.4}}, "shares_within_0.3_eV_of_the_valence_band_top_percent": {"O 2p": 95, "the rest": 5}, "shares_within_0.3_eV_of_the_conduction_band_bottom_percent": {"O 2p": 4, "the rest": 96}, "shares_of_the_highest_filled_state_percent": {"O 2p": 95, "the rest": 5}, "shares_of_the_lowest_empty_state_percent": {"O 2p": 2, "the rest": 98}}, "ground_state": {"method": "r²SCAN", "program": "our DFT code", "energy_above_hull_meV_per_atom": 1, "magnetic_order": "none"}, "notes_on_the_results": {"notes": ["The highest energy at which K 3p holds most of the states is −11.70 eV, and the next band begins 6.90 eV above that.", "The rest of the states lies in shells that aren't named, such as most elements' outer s, or in no orbital, as between the atoms. At the conduction-band bottom it is so large that the named shells are a poor description. Most metals' empty p shells aren't projected on, so their neighbours' counts and shares take in part of that weight."]}, "run_times": {"this_property": ["Our DFT code, r²SCAN single point with density of states (25 atoms, 60 k-points, 630-point k-mesh for the density of states): 68 s on 16 vCPUs (Intel Xeon)."]}}